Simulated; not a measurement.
{"formula": "BeAs2", "space_group": "C2/c", "property": "orbital make-up of the electronic states", "method": {"name": "r²SCAN, with Löwdin's projections of the states", "program": "our DFT code", "known_error": "In our tests on 61 crystals, our DFT code and VASP agreed within 0.05 eV on a centre and 1 point on a share nine times in ten, but another choice of orbitals often changes a share by 10 to 60% of itself, and typically moves a centre by 0.1 eV, or by 0.3 for an early metal's d and 0.7 for a metal's p."}, "notes": ["Our DFT code projects the states on free atoms' orbitals, made orthogonal by Löwdin's method, and our own script averages over energy, so counts and shares are approximate.", "A shell's centre is the mean energy of the middle 80% of its filled states, over all its element's atoms, and its marks are the means around their 10% and 90% points. Its count includes its share of the bonds, so a formally empty shell has one too.", "Energies are from the valence-band top, and states are counted down to −17 eV. A shell may have gaps between its marks, so its centre is a mean and needn't be a level. Weight in a distant band can pull a mark far out, and the centre too.", "The shares of the highest filled and the lowest empty state are means over any states that are degenerate with them. Those within 0.3 eV can differ, since a flatter band nearby can outweigh that state.", "The rest of the states lies in shells that aren't named, such as most elements' outer s, or in no orbital, as between the atoms."], "values": {"filled_shells": {"As 4s": {"electrons_per_atom": 1.4, "centre_eV": -11.34, "lower_mark_eV": -13.6, "upper_mark_eV": -7.3}, "As 4p": {"electrons_per_atom": 3.3, "centre_eV": -3.54, "lower_mark_eV": -7.5, "upper_mark_eV": -1.4}}, "shares_within_0.3_eV_of_the_valence_band_top_percent": {"As 4p": 78, "As 4s": 2, "the rest": 21}, "shares_within_0.3_eV_of_the_conduction_band_bottom_percent": {"As 4p": 57, "As 4s": 23, "the rest": 20}, "shares_of_the_highest_filled_state_percent": {"As 4p": 78, "As 4s": 1, "the rest": 21}, "shares_of_the_lowest_empty_state_percent": {"As 4p": 46, "As 4s": 32, "the rest": 23}}, "structure": {"cell": {"a": 10.694, "b": 10.692, "c": 8.369, "beta": 108.61}, "sites": [["Be", "8f", 0.0826, 0.1862, 0.0755], ["Be", "8f", 0.17, 0.4389, 0.4242], ["As", "4e", 0, 0.0746, 0.25], ["As", "4e", 0, 0.5503, 0.25], ["As", "8f", 0.0798, 0.3125, 0.5705], ["As", "8f", 0.1691, 0.0627, 0.9273], ["As", "8f", 0.2381, 0.3122, 0.2504]], "relaxed_in": "r²SCAN", "starting_structure": "a guess, made by putting other elements into another crystal's structure, and relaxing or resizing it with learned potentials"}, "ground_state": {"method": "r²SCAN", "program": "our DFT code", "energy_above_hull_meV_per_atom": 0, "magnetic_order": "none"}, "notes_on_the_results": {"notes": ["The remaining notes are on the crystal's structure and ground state.", "At its size, the gap in r²SCAN is typically 20 to 40% too narrow, by our tests, and can be under half the real one."]}, "run_times": {"this_property": ["Our DFT code, r²SCAN single point with density of states (24 atoms, 4×4×4 k-mesh, 448-point k-mesh for the density of states): 54 s on 16 vCPUs (AMD EPYC)."]}}